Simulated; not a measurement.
{"material": "Pnma FeB(001) on P6₃/mmc CuAlO₂(10-10)", "family": "metals on semiconductors and insulators", "design": {"substrate": "CuAlO2 P6_3/mmc", "film": "FeB", "fit": 1}, "method": "One abrupt interface between two stoichiometric slabs in vacuum, at 0 K, with the film strained to the substrate. Indices are on the axes of each space group's standard setting. Each crystal was relaxed beforehand in r²SCAN+rVV10 in VASP. The learned potential PET-MAD ranked its faces and endings, and with D3 chose the arrangement, and but for magnetic metals and some other magnets set the film's thinning and inner displacements and each slab's far face, which DFT holds as they are. r²SCAN+rVV10 in our DFT code (PAW, 480 eV, dipole correction) relaxed up to 6 Å on each side of the interface, and the same atoms of each slab alone, for up to three pairs of endings. The values are those of the pair whose joined cell has the lowest energy in that DFT, once their unlike far faces are allowed for. The joined cells have the same atoms, and what one far face costs more than another is taken from single points of the same method, on slabs as wide as one repeat of the ending, which have those far faces, as the potential relaxed them, under the same top. Band edges are those of the unstrained bulk crystals in HSE06, plus any spin–orbit shift, lined up by the atoms' potentials in each slab's middle, and followed to the interface along any field there. The spin–orbit shifts of CuAlO₂ are from r²SCAN in VASP.", "check_against_measurements": {"summary": "The barriers were compared with published measurements on 249 pairs, whatever face was measured and with a pair's two barriers related by its measured gap, and were 0.45 eV off for electrons and 0.53 for holes (root mean square), with the largest misses on wide gaps. Their differences between two substrates under one metal beat predicting none, though for electrons only narrowly without the gaps of over 5 eV, but those between two metals on one substrate didn't: they were 0.44 eV off against 0.38, though 70% of those measured at 0.2 eV or more had the right sign. The works were compared with those of 62 pairs, mostly from liquid drops on ceramics or glass and then raised by 28% (the median by which the solid metals' calculated surface energies exceed their liquids' measured surface tensions), and were 0.76 J/m² too high on average, most of all on nitrides, SiC and diamond, and their differences were worse than predicting none (1.04 against 0.54 J/m²). The dipole is unchecked. Where two metals' barriers were calculated to differ by 0.65 eV or more, the measured difference was typically a third of that, so a ranking of metals is the calculation's, and may not hold in real contacts. The 25 electron barriers that were calculated at 0.6 eV or less, with 1.5 eV or more for holes, were 0.5 eV too low on average. About a fifth of the library was added after this comparison: most of its magnets, ordered alloys and semimetals, every crystal of over 24 atoms, and those with Pr, Nd or a noble gas. Eleven electron barriers with those metals, seven of them Cr's, were then 0.77 eV off, or 0.43 without Cr on BN, which was 2.2 eV too low. Three more were stopped unfinished.", "properties": {"electron barrier": {"bar": "missed, with an error in a change of substrate of 0.63 eV, against a bar of 0.40 and 1.31 for predicting no change", "least_change_taken_as_resolved": "0.65 eV"}, "hole barrier": {"bar": "missed, with an error in a change of substrate of 0.80 eV, against a bar of 0.40 and 1.71 for predicting no change", "least_change_taken_as_resolved": "0.8 eV"}}, "failed": {"a barrier's change between two metals on one substrate": "an error of 0.44 eV, against a bar of 0.40 and 0.38 for predicting no change", "work of separation": "an error in a change of 1.04 J/m², against a bar of 0.45 and 0.54 for predicting no change"}}, "known_limit": "Against measurements of liquid metals on crystals with a gap, this method's works of separation did worse than predicting no change. They are those of ideal, clean faces, and can be many times the measured ones, above all on diamond, SiC and nitrides.", "warnings": ["r²SCAN often makes a magnetic metal's moments too large, as it may FeB's.", "Nothing tests how far the two crystals would react in time, or whether this interface could be grown. Other faces, endings or oxygen contents can give very different values."], "caution": "Some of these results are doubtful; see the notes after them.", "substrate": {"formula": "CuAlO2", "space_group": "P6_3/mmc", "lattice_lengths_A": [2.834, 2.834, 11.297], "face": "(10-10)", "cells_in_the_ending": 1, "outer_planes_before_relaxing": "CuO₂, Al₂ at 0.8 Å, CuO₂ at 1.6 Å, CuO₂ at 2.5 Å", "on_the_relaxed_bare_face": "each element's outermost atom lies at a depth of 0.0 Å for Cu, 0.0 Å for O and 0.8 Å for Al", "hse06_gap_eV": 3.5, "r2scan_rvv10_gap_without_spin_orbit_coupling_eV": 2.26, "spin_orbit_coupling_included": true, "bare_ionisation_energy_eV": 6.17, "bare_electron_affinity_eV": 2.67}, "film": {"formula": "FeB", "space_group": "Pnma", "lattice_lengths_A": [5.477, 2.916, 4.067], "face": "(001)", "cells_in_the_ending": 1, "outer_planes_before_relaxing": "FeB, FeB at 1.0 Å, FeB at 2.0 Å, FeB at 3.0 Å", "on_the_relaxed_bare_face": "each element's outermost atom lies at a depth of 0.0 Å for B and 0.0 Å for Fe", "note": "The lattice lengths are the unstrained crystal's, and the bare levels the strained film's.", "bare_work_function_eV": 4.73}, "fit": "2 cells of FeB(001) on 1 of CuAlO₂(10-10), with [010] along [1-210], in 32.0 Å² and 112 atoms; the film is strained by +3.1% and −2.8% in the plane and −0.2% along its normal", "values": {"electron_barrier_eV": 1.15, "hole_barrier_eV": 2.35, "work_of_separation_J_per_m2": 1.53, "shortest_distance_across_A": 1.91, "interface_dipole_eV": 0.91}, "standard_errors": {}, "definitions": {"electron_barrier_eV": "The substrate's conduction edge less the Fermi level.", "hole_barrier_eV": "The Fermi level less the substrate's valence edge.", "work_of_separation_J_per_m2": "The energy to part the interface into two relaxed slabs, with the film still strained.", "shortest_distance_across_A": "The shortest distance between an atom of the substrate and one of the film.", "interface_dipole_eV": "How far joining raises the film's levels against the substrate's, from where a common vacuum level puts them."}, "search": ["the learned potential PET-MAD, with D3's dispersion, relaxed 32 placings of 2 pairs of endings, and has a work of separation of 2.14 J/m² for this one", "CuAlO₂ ends, before relaxing and in one cell of its face, in CuO₂, Al₂ at 0.8 Å, CuO₂ at 1.6 Å, CuO₂ at 2.5 Å", "FeB ends, before relaxing and in one cell of its face, in FeB, FeB at 1.0 Å, FeB at 2.0 Å, FeB at 3.0 Å", "the potential has no spin, and was given Cr in place of Fe", "in the search, magnetic FeB kept its bulk's structure throughout"], "other_endings": ["in the same DFT with FeB ending in FeB, FeB at 1.1 Å, FeB at 2.0 Å, which ranks 0.28 J/m² behind: electron barrier 1.27 eV, hole barrier 2.23 eV, dipole +0.81 eV and work of separation 1.37 J/m², with a bare work function of 4.76 eV for FeB and Fe–O nearest across (its joined cell's furthest atom, of Cu, moved 0.80 Å; less sure, for the start of a reaction or of mixing)"], "bonding": "shortest distance across 1.91 Å (Fe–O, the film's atom first); contacts within 1.17 times their covalent radii and 0.7 Å of both atoms' shortest: Fe–O 6.2 per nm² at 1.91–2.16 Å, B–Cu 9.4 per nm² at 2.09–2.12 Å, Fe–Cu 6.2 per nm² at 2.57 Å", "magnetism": ["bulk FeB is ferromagnetic, with 2.2 µB on Fe and 2.0 µB for each formula unit, which came lowest from 10 collinear starts in VASP's r²SCAN before it was relaxed, by 5 meV for each magnetic atom; longer and non-collinear orders weren't tried, and the real crystal's may differ", "in our DFT code's spheres, which differ from VASP's, its magnetic atoms nearest the interface have 2.2 to 2.6 µB on Fe, against 2.2 to 2.6 µB on Fe at the bare face; inside the slab they have 2.1 µB on Fe", "with spins started as in the bulk, the joined cell has 51.4 µB, and its parts 51.7"], "moments_of_the_structures_atoms_bohr_magnetons": [0.0, -0.0, -0.0, 0.0, -0.0, 0.0, 0.0, 0.0, 0.0, -0.0, -0.0, 0.0, -0.0, 0.0, 0.0, 0.0, 0.0, -0.0, -0.0, -0.0, -0.0, 0.0, 0.0, 0.0, 0.0, -0.0, -0.0, -0.0, -0.0, -0.0, -0.0, -0.0, 0.0, 0.0, 0.0, 0.0, 0.0, 0.0, 0.0, 0.0, -0.0, -0.0, -0.0, 0.0, 0.0, -0.0, -0.0, -0.0, 0.0, 0.0, 0.0, 0.0, 0.0, 0.0, 0.0, 0.0, -0.0, 0.0, -0.0, 0.0, -0.0, -0.01, 0.06, 0.02, 2.74, -0.12, -0.06, 2.27, 2.09, -0.05, -0.05, 2.17, 2.11, -0.05, -0.05, 2.13, 2.08, -0.05, -0.05, 1.97, 2.27, -0.05, -0.06, 2.21, 2.25, -0.03, -0.08, 2.59, 2.74, -0.12, -0.06, 2.27, 2.09, -0.05, -0.05, 2.17, 2.1, -0.05, -0.05, 2.11, 2.08, -0.06, -0.06, 2.12, 2.12, -0.06, -0.05, 2.0, 2.01, -0.05, -0.08, 2.61], "structure": {"cell_A": [[2.834, 0.0, 0.0], [0.0, 11.297, 0.0], [0.0, 0.0, 46.08]], "symbols": "Cu O O Al Al Cu O O Cu O O Al Al Cu O O Cu O O Al Al Cu O O Cu O O Al Al Cu O O Cu O O Al Al Cu O O Cu O O Al Al Cu O O Cu O O Al Al Cu O O Cu O O Al Al Cu O O Fe B B Fe Fe B B Fe Fe B B Fe Fe B B Fe Fe B B Fe Fe B B Fe Fe B B Fe Fe B B Fe Fe B B Fe Fe B B Fe Fe B B Fe Fe B B Fe", "substrate_atoms": 64, "positions_from_the_learned_potential_A": [[0.0, 2.82, 7.07], [2.83, 0.96, 7.09], [2.83, 4.68, 7.1], [1.42, 0.2, 7.91], [1.42, 5.44, 7.91], [2.83, 8.47, 8.72], [2.83, 10.34, 8.62], [2.83, 6.6, 8.62], [1.42, 2.82, 9.6], [1.42, 0.97, 9.6], [1.42, 4.68, 9.6], [2.83, 11.27, 10.36], [2.83, 5.67, 10.36], [1.42, 8.47, 11.16], [1.42, 10.32, 11.17], [1.42, 6.62, 11.17], [0.0, 2.82, 12.0], [0.0, 0.96, 12.0], [2.83, 4.69, 12.0], [1.42, 0.0, 12.82], [1.42, 5.65, 12.82], [2.83, 8.47, 13.64], [2.83, 10.33, 13.64], [2.83, 6.61, 13.64], [1.42, 2.82, 14.46], [1.42, 0.96, 14.46], [1.42, 4.69, 14.46], [0.0, 0.0, 15.28], [0.0, 5.65, 15.28], [1.42, 8.47, 16.09], [1.42, 10.33, 16.09], [1.42, 6.61, 16.09], [0.0, 2.82, 16.91], [0.0, 0.96, 16.91], [0.0, 4.69, 16.91], [1.42, 0.0, 17.73], [1.42, 5.65, 17.73], [2.83, 8.47, 18.55], [2.83, 10.33, 18.55], [2.83, 6.61, 18.55], [1.42, 2.82, 19.37], [1.42, 0.96, 19.37], [1.42, 4.69, 19.37], [0.0, 0.0, 20.18], [0.0, 5.65, 20.18], [1.42, 8.47, 21.01], [1.42, 10.32, 21.01], [1.42, 6.61, 21.03], [0.0, 2.83, 21.8], [0.0, 0.95, 21.81], [2.83, 4.7, 21.85], [1.42, 11.29, 22.61], [1.42, 5.66, 22.66], [0.0, 8.47, 23.52], [0.0, 10.34, 23.5], [0.0, 6.61, 23.55], [1.41, 2.84, 24.16], [1.42, 1.03, 24.19], [1.42, 4.65, 24.29], [0.0, 0.08, 25.05], [0.0, 5.58, 25.14], [1.42, 8.04, 26.85], [1.42, 10.86, 26.03], [1.42, 6.19, 26.13], [1.42, 2.34, 39.01], [0.0, 0.73, 39.0], [1.42, 5.97, 38.07], [0.0, 4.36, 38.05], [0.0, 1.54, 36.98], [1.42, 3.15, 36.97], [0.0, 3.55, 36.04], [1.42, 5.17, 36.02], [1.42, 2.34, 34.95], [0.0, 0.73, 34.94], [1.42, 5.97, 34.01], [0.0, 4.36, 33.99], [0.0, 1.54, 32.92], [1.42, 3.15, 32.91], [0.0, 3.55, 31.98], [1.42, 5.17, 31.96], [1.42, 2.34, 30.89], [0.0, 0.73, 30.88], [1.42, 5.97, 29.95], [0.0, 4.36, 29.93], [0.0, 1.54, 28.86], [1.42, 3.15, 28.84], [0.0, 3.55, 27.91], [1.42, 5.17, 27.9], [1.42, 7.99, 39.01], [0.0, 6.38, 39.0], [1.42, 0.33, 38.07], [0.0, 10.01, 38.05], [0.0, 7.19, 36.98], [1.42, 8.8, 36.97], [0.0, 9.2, 36.04], [1.42, 10.81, 36.02], [1.42, 7.99, 34.95], [0.0, 6.38, 34.94], [1.42, 0.33, 34.01], [0.0, 10.01, 33.99], [0.0, 7.19, 32.92], [1.42, 8.8, 32.91], [0.0, 9.2, 31.98], [1.42, 10.81, 31.96], [1.42, 7.99, 30.89], [0.0, 6.38, 30.88], [1.42, 0.33, 29.95], [0.0, 10.01, 29.93], [0.0, 7.19, 28.86], [1.42, 8.8, 28.84], [0.0, 9.2, 27.91], [1.42, 10.81, 27.9]], "relaxed_positions_A": [[0.0, 2.82, 7.07], [2.83, 0.96, 7.09], [2.83, 4.68, 7.1], [1.42, 0.2, 7.91], [1.42, 5.44, 7.91], [2.83, 8.47, 8.72], [2.83, 10.34, 8.62], [2.83, 6.6, 8.62], [1.42, 2.82, 9.6], [1.42, 0.97, 9.6], [1.42, 4.68, 9.6], [2.83, 11.27, 10.36], [2.83, 5.67, 10.36], [1.42, 8.47, 11.16], [1.42, 10.32, 11.17], [1.42, 6.62, 11.17], [0.0, 2.82, 12.0], [0.0, 0.96, 12.0], [2.83, 4.69, 12.0], [1.42, 0.0, 12.82], [1.42, 5.65, 12.82], [2.83, 8.47, 13.64], [2.83, 10.33, 13.64], [2.83, 6.61, 13.64], [1.42, 2.82, 14.46], [1.42, 0.96, 14.46], [1.42, 4.69, 14.46], [0.0, 0.0, 15.28], [0.0, 5.65, 15.28], [1.42, 8.47, 16.09], [1.42, 10.33, 16.09], [1.42, 6.61, 16.09], [0.0, 2.82, 16.91], [0.0, 0.96, 16.91], [0.0, 4.69, 16.91], [1.42, 0.0, 17.73], [1.42, 5.65, 17.73], [2.83, 8.47, 18.55], [2.83, 10.33, 18.55], [2.83, 6.61, 18.55], [1.42, 2.82, 19.37], [1.42, 0.96, 19.37], [1.42, 4.69, 19.37], [0.0, 0.0, 20.18], [0.0, 5.65, 20.18], [1.42, 8.47, 21.01], [1.42, 10.33, 21.0], [1.42, 6.62, 21.01], [0.0, 2.83, 21.79], [0.0, 0.96, 21.79], [2.83, 4.7, 21.82], [1.42, 11.31, 22.62], [1.42, 5.66, 22.64], [0.0, 8.49, 23.45], [0.0, 10.35, 23.49], [0.0, 6.63, 23.49], [1.42, 2.85, 24.13], [1.42, 1.05, 24.17], [1.42, 4.67, 24.25], [0.0, 0.07, 25.06], [0.0, 5.64, 25.09], [1.42, 7.91, 27.03], [1.42, 10.92, 26.05], [1.42, 6.23, 26.05], [1.42, 2.36, 39.05], [0.0, 0.74, 39.03], [1.42, 5.99, 38.1], [0.0, 4.38, 38.09], [0.0, 1.55, 37.02], [1.42, 3.17, 37.0], [0.0, 3.57, 36.07], [1.42, 5.18, 36.06], [1.42, 2.36, 34.99], [0.0, 0.74, 34.97], [1.42, 5.99, 34.04], [0.0, 4.38, 34.02], [0.0, 1.55, 32.96], [1.42, 3.17, 32.94], [0.0, 3.56, 31.99], [1.42, 5.14, 32.0], [1.42, 2.37, 30.9], [0.0, 0.73, 30.9], [1.42, 5.96, 30.0], [0.0, 4.37, 29.92], [0.0, 1.58, 28.9], [1.42, 3.09, 28.61], [0.0, 3.61, 27.92], [1.42, 5.18, 27.93], [1.42, 8.0, 39.05], [0.0, 6.39, 39.03], [1.42, 0.34, 38.1], [0.0, 10.03, 38.09], [0.0, 7.2, 37.02], [1.42, 8.81, 37.0], [0.0, 9.22, 36.07], [1.42, 10.83, 36.06], [1.42, 8.0, 34.99], [0.0, 6.39, 34.97], [1.42, 0.34, 34.04], [0.0, 10.03, 34.02], [0.0, 7.2, 32.96], [1.42, 8.81, 32.94], [0.0, 9.22, 31.99], [1.42, 10.83, 31.99], [1.42, 7.96, 30.97], [0.0, 6.34, 30.97], [1.42, 0.35, 29.94], [0.0, 10.04, 29.97], [0.0, 7.17, 29.03], [1.42, 8.76, 28.94], [0.0, 9.12, 28.03], [1.42, 10.74, 27.94]], "largest_force_eV_per_A": 0.066}, "notes_on_the_results": {"warnings": ["The joined cell has rearranged, moving an atom of Cu in CuAlO₂ by 1.3 Å, and another search could end elsewhere.", "The crystals have begun to react or mix, and the values include that. These atoms have lost at least half of their shortest bonds to their own crystal, and are bonded to the other: 1 Cu of CuAlO₂ (from O to B).", "The comparison with measurements ranked the pairs of endings by their works of separation less the learned potential's costs of cutting their faces, and wasn't repeated with this ranking."]}, "run_times": ["structure search with the learned potential PET-MAD and D3 (112 atoms): 276 s on 16 vCPUs (AMD EPYC).", "r²SCAN+rVV10 potentials and edges of a bulk crystal in our DFT code (8 atoms): 6 s on 16 vCPUs (Intel Xeon).", "HSE06 band edges of a bulk crystal in our DFT code (8 atoms): 10 s on 16 vCPUs (Intel Xeon).", "r²SCAN+rVV10 relaxation of a slab in our DFT code, 5 runs (48 to 112 atoms): 57 to 1,511 s each on 16 vCPUs (AMD EPYC, Intel Xeon).", "r²SCAN+rVV10 single point of a slab in our DFT code, 2 runs (112 atoms): 333 to 377 s each on 60 vCPUs (Intel Xeon).", "r²SCAN+rVV10 single point of a slab in our DFT code, 3 runs (48 to 64 atoms): 61 to 96 s each on 16 vCPUs (AMD EPYC).", "r²SCAN+rVV10 single points of two or three slabs that differ in their far faces, for the ranking, in our DFT code (24 to 32 atoms): 65 s on 16 vCPUs (Intel Xeon).", "HSE06 band edges of CuAlO₂, at listed points and over the zone, in our DFT code (8 atoms): 14 s on 16 vCPUs (Intel Xeon)."]}